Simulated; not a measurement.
{"formula": "NbFe2Pt9", "space_group": "P4/mmm", "property": "Bader charges", "method": {"name": "r²SCAN, with Bader's analysis of the density", "program": "our DFT code", "known_error": "In our tests on over 100 crystals, our DFT code's and VASP's mean charges of an element differed by 0.01 e in the median, and by about 0.3 e at most, in perchlorates, where our DFT code's match a calculation with all the electrons."}, "notes": ["Sites are numbered by element in the order of the structure's list, and are given only where an element's atoms differ by 0.05 e or more.", "A Bader charge is not an oxidation state: in a salt it's usually smaller, and in an alloy it also counts how the atoms share the space.", "Our own script averages the atoms' charges, and gives any maximum of the density on a bond between two like atoms of a non-metal or metalloid to those atoms.", "Electrons between the atoms, as in an electride, count as an atom's unless the density has a maximum there.", "The values leave out spin–orbit coupling.", "The remaining notes are on the crystal's structure and ground state.", "r²SCAN can give a metal moments that are too large, or that the real one lacks, and can choose the wrong order."], "values": {"mean_charges_e": {"Nb": 1.75, "Fe": 1.03, "Pt": -0.42}, "charges_of_unlike_sites_e": {"Pt1": -0.54, "Pt2": -0.38, "Pt3": -0.37, "Pt4": -0.45}, "mean_basin_volumes_Å3": {"Nb": 11.3, "Fe": 9.8, "Pt": 16.6}}, "structure": {"cell": {"a": 3.919, "c": 11.727}, "sites": [["Nb", "1a", 0, 0, 0], ["Fe", "2g", 0, 0, 0.3411], ["Pt", "1c", 0.5, 0.5, 0], ["Pt", "2e", 0, 0.5, 0.5], ["Pt", "2h", 0.5, 0.5, 0.3341], ["Pt", "4i", 0, 0.5, 0.1674]], "relaxed_in": "r²SCAN", "starting_structure": "a guess, made by putting other elements into a known structure and scaling its cell"}, "ground_state": {"method": "r²SCAN", "program": "our DFT code", "energy_above_hull_meV_per_atom": 0, "magnetic_order": "antiferromagnetic"}, "run_times": {"this_property": ["Our DFT code, r²SCAN single point with Bader charges (24 atoms, 320 k-points, spin-polarised): 65 s on 16 vCPUs (AMD EPYC)."]}}